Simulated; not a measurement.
{"material": "P-3m1 HfS₂(0001) on Ibam SiS₂(100)", "family": "junctions of semiconductors and insulators", "design": {"substrate": "SiS2", "film": "HfS2", "fit": 1}, "method": "One abrupt interface between two stoichiometric slabs in vacuum, at 0 K, with the film strained to the substrate. Indices are on the axes of each space group's standard setting. Each crystal was relaxed beforehand in r²SCAN+rVV10 in VASP. The learned potential PET-MAD ranked its faces and endings, and with D3 chose the arrangement, and but for magnetic metals and some other magnets set the film's thinning and inner displacements and each slab's far face, which DFT holds as they are. r²SCAN+rVV10 in our DFT code (PAW, 480 eV, dipole correction) relaxed up to 6 Å on each side of the interface, and the same atoms of each slab alone, for up to three pairs of endings. The values are those of the pair with the highest work of separation less the cost of its two cuts, which is the potential's less what the bare slabs gain in DFT. Band edges are those of the unstrained bulk crystals in HSE06, plus any spin–orbit shift from r²SCAN in VASP, lined up by the atoms' potentials in each slab's middle, and followed to the interface along any field there.", "check_against_measurements": {"summary": "The valence offsets were compared with published measurements on 103 pairs, whatever face was measured, and the conduction offsets on 40, many of them derived from measured gaps. They were 0.91 and 0.93 eV off (root mean square). Half of the valence offsets were within 0.38 eV, but 19 missed by over 1 eV, and the worst by 3.9 eV. Sorted afterwards, those with a face that is said to be made neutral by a partly filled plane, or with a warning of a field, did no better than predicting no change, and those with a gap of over 6 eV were about 1.2 eV off. The work and the dipole are unchecked. About a fifth of the library was added after this comparison: most of its magnets, ordered alloys and semimetals, every crystal of over 24 atoms, and those with Pr, Nd or a noble gas.", "properties": {"valence offset": {"bar": "missed, with a mean error in a change of 0.92 eV, against a bar of 0.35 and 1.76 for predicting no change", "least_change_taken_as_resolved": "0.95 eV"}, "conduction offset": {"bar": "missed, with a mean error in a change of 0.70 eV, against a bar of 0.35 and 1.42 for predicting no change", "least_change_taken_as_resolved": "0.95 eV"}}}, "known_limit": "Our DFT code often warns that a k-mesh, which is shifted off Γ, lacks the crystal's symmetry. For 107 bulk crystals with that warning, the HSE06 gaps were within 0.1 eV of VASP's. Its effect on the slabs is untested.", "warnings": ["Nothing tests how far the two crystals would react in time, or whether this interface could be grown. Other faces, endings or oxygen contents can give very different values."], "substrate": {"formula": "SiS2", "space_group": "Ibam", "lattice_lengths_A": [5.58, 9.494, 5.525], "face": "(100)", "cells_in_the_ending": 1, "outer_planes_before_relaxing": "S₂, Si₂ at 1.2 Å, S₂ at 2.3 Å, S₂ at 2.8 Å", "on_the_relaxed_bare_face": "each element's outermost atom lies at a depth of 0.0 Å for S and 1.2 Å for Si", "hse06_gap_eV": 3.88, "r2scan_rvv10_gap_without_spin_orbit_coupling_eV": 3.13, "spin_orbit_coupling_included": false, "bare_ionisation_energy_eV": 6.87, "bare_electron_affinity_eV": 3.0}, "film": {"formula": "HfS2", "space_group": "P-3m1", "lattice_lengths_A": [3.63, 3.63, 5.885], "face": "(0001)", "cells_in_the_ending": 1, "outer_planes_before_relaxing": "S, Hf at 1.4 Å, S at 2.9 Å", "on_the_relaxed_bare_face": "each element's outermost atom lies at a depth of 0.0 Å for S and 1.4 Å for Hf", "note": "The lattice lengths are the unstrained crystal's, and the bare levels the strained film's.", "hse06_gap_eV": 1.85, "r2scan_rvv10_gap_without_spin_orbit_coupling_eV": 1.33, "spin_orbit_coupling_included": true, "bare_ionisation_energy_eV": 6.87, "bare_electron_affinity_eV": 5.02}, "fit": "9 cells of HfS₂(0001) on 2 of SiS₂(100), with [2-1-10] along [01-1], in 104.9 Å² and 192 atoms; the film is strained by +1.5% and +0.7% in the plane and −0.5% along its normal", "values": {"valence_offset_eV": 0.09, "conduction_offset_eV": -1.94, "work_of_separation_J_per_m2": 0.13, "shortest_distance_across_A": 3.52, "interface_dipole_eV": 0.08, "alignment": "between types I and II, as the two valence edges are nearly level"}, "standard_errors": {}, "definitions": {"valence_offset_eV": "The film's valence edge less the substrate's.", "conduction_offset_eV": "The film's conduction edge less the substrate's.", "work_of_separation_J_per_m2": "The energy to part the interface into two relaxed slabs, with the film still strained.", "shortest_distance_across_A": "The shortest distance between an atom of the substrate and one of the film.", "interface_dipole_eV": "How far joining raises the film's levels against the substrate's, from where a common vacuum level puts them."}, "search": ["the learned potential PET-MAD, with D3's dispersion, relaxed 32 placings, and has a work of separation of 0.14 J/m² for this one", "SiS₂ ends, before relaxing and in one cell of its face, in S₂, Si₂ at 1.2 Å, S₂ at 2.3 Å, S₂ at 2.8 Å", "HfS₂ ends, before relaxing and in one cell of its face, in S, Hf at 1.4 Å, S at 2.9 Å"], "other_endings": [], "bonding": "shortest distance across 3.52 Å (S–S, the film's atom first); contacts within 1.17 times their covalent radii and 0.7 Å of both atoms' shortest: none", "structure": {"cell_A": [[5.525, 9.494, 0.0], [-5.525, 9.494, 0.0], [0.0, 0.0, 56.0]], "symbols": "S S Si Si S S S S Si Si S S S S Si Si S S S S Si Si S S S S Si Si S S S S Si Si S S S S Si Si S S S S Si Si S S S S Si Si S S S S Si Si S S S S Si Si S S S S Si Si S S S S Si Si S S S S Si Si S S S Hf S S Hf S S Hf S S Hf S S Hf S S Hf S S Hf S S Hf S S Hf S S Hf S S Hf S S Hf S S Hf S S Hf S S Hf S S Hf S S Hf S S Hf S S Hf S S Hf S S Hf S S Hf S S Hf S S Hf S S Hf S S Hf S S Hf S S Hf S S Hf S S Hf S S Hf S S Hf S S Hf S S Hf S S Hf S S Hf S", "substrate_atoms": 84, "positions_from_the_learned_potential_A": [[2.78, 8.35, 6.63], [0.02, 1.13, 6.64], [-4.13, 9.48, 7.8], [-1.36, 9.48, 7.8], [-2.74, 10.62, 8.95], [0.02, 8.33, 8.95], [0.01, 3.62, 9.5], [2.77, 5.87, 9.5], [-1.37, 14.24, 10.67], [1.39, 4.74, 10.67], [0.01, 5.87, 11.84], [-2.75, 13.1, 11.83], [2.76, 8.37, 12.3], [-0.0, 1.13, 12.3], [-4.14, 9.49, 13.47], [-1.38, 9.49, 13.47], [-2.76, 10.62, 14.64], [-0.0, 8.37, 14.64], [-0.0, 3.62, 15.09], [2.76, 5.88, 15.09], [-1.38, 14.24, 16.26], [1.38, 4.75, 16.26], [-0.0, 5.88, 17.43], [-2.76, 13.11, 17.43], [2.76, 8.37, 17.88], [-0.0, 1.13, 17.88], [-4.14, 9.49, 19.05], [-1.38, 9.49, 19.05], [-2.76, 10.62, 20.22], [-0.0, 8.37, 20.22], [0.01, 3.62, 20.66], [2.77, 5.88, 20.67], [-1.38, 14.25, 21.84], [1.39, 4.75, 21.83], [0.0, 5.87, 23.0], [-2.76, 13.12, 23.01], [2.82, 8.34, 23.55], [0.0, 1.2, 23.57], [-4.13, 9.54, 24.71], [-1.37, 9.47, 24.66], [-2.7, 10.67, 25.81], [0.02, 17.92, 25.9], [-2.75, 8.35, 6.63], [0.02, 10.62, 6.64], [1.4, 9.48, 7.8], [4.16, 9.48, 7.8], [2.78, 10.62, 8.95], [0.02, 17.82, 8.95], [0.01, 13.12, 9.5], [-2.75, 5.87, 9.5], [-1.37, 4.74, 10.67], [1.39, 14.24, 10.67], [0.01, 15.36, 11.84], [2.77, 13.1, 11.83], [-2.76, 8.37, 12.3], [-0.0, 10.62, 12.3], [1.38, 9.49, 13.47], [4.14, 9.49, 13.47], [2.76, 10.62, 14.64], [-0.0, 17.86, 14.64], [-0.0, 13.11, 15.09], [-2.76, 5.88, 15.09], [-1.38, 4.75, 16.26], [1.38, 14.24, 16.26], [-0.0, 15.37, 17.43], [2.76, 13.11, 17.43], [-2.76, 8.37, 17.88], [-0.0, 10.62, 17.88], [1.38, 9.49, 19.05], [4.14, 9.49, 19.05], [2.76, 10.62, 20.22], [-0.0, 17.86, 20.22], [0.01, 13.12, 20.67], [-2.76, 5.88, 20.67], [-1.38, 4.75, 21.83], [1.39, 14.24, 21.84], [0.01, 15.36, 23.02], [2.77, 13.12, 23.01], [-2.8, 8.35, 23.54], [0.02, 10.6, 23.49], [1.39, 9.46, 24.66], [4.15, 9.53, 24.72], [2.72, 10.65, 25.83], [0.0, 8.29, 25.77], [0.08, 13.88, 49.37], [-1.76, 14.92, 47.95], [0.08, 15.98, 46.53], [0.09, 13.86, 43.52], [-1.75, 14.92, 42.11], [0.08, 15.96, 40.69], [0.09, 13.86, 37.67], [-1.75, 14.92, 36.25], [0.08, 15.96, 34.83], [0.08, 13.85, 31.82], [-1.76, 14.89, 30.4], [0.08, 15.95, 29.0], [-3.6, 7.55, 49.37], [0.08, 18.09, 47.95], [-3.6, 9.65, 46.53], [-3.6, 7.54, 43.52], [0.09, 18.08, 42.11], [-3.6, 9.63, 40.69], [-3.6, 7.54, 37.67], [0.09, 18.08, 36.25], [-3.6, 9.63, 34.83], [-3.59, 7.5, 31.84], [0.08, 18.05, 30.46], [-3.61, 9.6, 29.03], [-1.76, 10.71, 49.37], [-3.6, 11.76, 47.95], [-1.76, 12.81, 46.53], [-1.76, 10.7, 43.52], [-3.6, 11.75, 42.11], [-1.76, 12.8, 40.69], [-1.76, 10.7, 37.67], [-3.6, 11.75, 36.25], [-1.76, 12.8, 34.83], [-1.76, 10.68, 31.84], [-3.6, 11.72, 30.42], [-1.76, 12.77, 28.99], [1.93, 10.71, 49.37], [0.08, 11.76, 47.95], [1.92, 12.81, 46.53], [1.93, 10.7, 43.52], [0.09, 11.75, 42.11], [1.93, 12.8, 40.69], [1.93, 10.7, 37.67], [0.09, 11.75, 36.25], [1.93, 12.8, 34.83], [1.92, 10.68, 31.84], [0.08, 11.73, 30.42], [1.92, 12.77, 28.99], [-1.76, 4.38, 49.37], [1.92, 14.92, 47.95], [-1.76, 6.48, 46.53], [-1.76, 4.37, 43.52], [1.93, 14.92, 42.11], [-1.76, 6.47, 40.69], [-1.76, 4.37, 37.67], [1.93, 14.92, 36.25], [-1.76, 6.47, 34.83], [-1.75, 4.36, 31.82], [1.92, 14.89, 30.4], [-1.77, 6.46, 28.98], [0.08, 7.55, 49.37], [-1.76, 8.59, 47.95], [0.08, 9.65, 46.53], [0.09, 7.54, 43.52], [-1.75, 8.59, 42.11], [0.08, 9.63, 40.69], [0.09, 7.54, 37.67], [-1.75, 8.59, 36.25], [0.08, 9.63, 34.83], [0.08, 7.5, 31.83], [-1.76, 8.56, 30.43], [0.08, 9.62, 29.02], [3.77, 7.55, 49.37], [1.92, 8.59, 47.95], [3.76, 9.65, 46.53], [3.77, 7.54, 43.52], [1.93, 8.59, 42.11], [3.77, 9.63, 40.69], [3.77, 7.54, 37.67], [1.93, 8.59, 36.25], [3.77, 9.63, 34.83], [3.75, 7.5, 31.84], [1.92, 8.56, 30.43], [3.77, 9.6, 29.03], [0.08, 1.22, 49.37], [3.77, 11.76, 47.95], [0.08, 3.32, 46.53], [0.09, 1.21, 43.52], [3.77, 11.75, 42.11], [0.08, 3.3, 40.69], [0.09, 1.21, 37.67], [3.77, 11.75, 36.25], [0.08, 3.3, 34.83], [0.08, 1.19, 31.85], [3.76, 11.72, 30.43], [0.08, 3.27, 28.98], [1.93, 4.38, 49.37], [0.08, 5.43, 47.95], [1.92, 6.48, 46.53], [1.93, 4.37, 43.52], [0.09, 5.42, 42.11], [1.93, 6.47, 40.69], [1.93, 4.37, 37.67], [0.09, 5.42, 36.25], [1.93, 6.47, 34.83], [1.92, 4.36, 31.82], [0.08, 5.4, 30.38], [1.92, 6.46, 28.98]], "relaxed_positions_A": [[2.78, 8.35, 6.63], [0.02, 1.13, 6.64], [-4.13, 9.48, 7.8], [-1.36, 9.48, 7.8], [-2.74, 10.62, 8.95], [0.02, 8.33, 8.95], [0.01, 3.62, 9.5], [2.77, 5.87, 9.5], [-1.37, 14.24, 10.67], [1.39, 4.74, 10.67], [0.01, 5.87, 11.84], [-2.75, 13.1, 11.83], [2.76, 8.37, 12.3], [0.0, 1.13, 12.3], [-4.14, 9.49, 13.47], [-1.38, 9.49, 13.47], [-2.76, 10.62, 14.64], [0.0, 8.37, 14.64], [0.0, 3.62, 15.09], [2.76, 5.88, 15.09], [-1.38, 14.24, 16.26], [1.38, 4.75, 16.26], [0.0, 5.88, 17.43], [-2.76, 13.11, 17.43], [2.76, 8.37, 17.88], [0.0, 1.13, 17.88], [-4.14, 9.49, 19.05], [-1.38, 9.49, 19.05], [-2.76, 10.62, 20.22], [0.0, 8.37, 20.22], [0.0, 3.62, 20.65], [2.77, 5.88, 20.66], [-1.38, 14.25, 21.83], [1.38, 4.75, 21.83], [0.0, 5.87, 23.0], [-2.76, 13.13, 23.01], [2.82, 8.34, 23.54], [0.0, 1.21, 23.56], [-4.13, 9.54, 24.7], [-1.37, 9.47, 24.63], [-2.7, 10.67, 25.8], [0.02, 17.93, 25.89], [-2.75, 8.35, 6.63], [0.02, 10.62, 6.64], [1.4, 9.48, 7.8], [4.16, 9.48, 7.8], [2.78, 10.62, 8.95], [0.02, 17.82, 8.95], [0.01, 13.12, 9.5], [-2.75, 5.87, 9.5], [-1.37, 4.74, 10.67], [1.39, 14.24, 10.67], [0.01, 15.36, 11.84], [2.77, 13.1, 11.83], [-2.76, 8.37, 12.3], [0.0, 10.62, 12.3], [1.38, 9.49, 13.47], [4.14, 9.49, 13.47], [2.76, 10.62, 14.64], [0.0, 17.86, 14.64], [0.0, 13.11, 15.09], [-2.76, 5.88, 15.09], [-1.38, 4.75, 16.26], [1.38, 14.24, 16.26], [0.0, 15.37, 17.43], [2.76, 13.11, 17.43], [-2.76, 8.37, 17.88], [0.0, 10.62, 17.88], [1.38, 9.49, 19.05], [4.14, 9.49, 19.05], [2.76, 10.62, 20.22], [0.0, 17.86, 20.22], [0.0, 13.12, 20.66], [-2.76, 5.88, 20.66], [-1.38, 4.75, 21.83], [1.38, 14.25, 21.83], [0.0, 15.36, 23.02], [2.77, 13.12, 23.01], [-2.8, 8.35, 23.53], [0.02, 10.61, 23.47], [1.39, 9.47, 24.64], [4.15, 9.53, 24.71], [2.72, 10.65, 25.82], [0.0, 8.3, 25.76], [0.08, 13.87, 49.39], [-1.76, 14.92, 47.97], [0.08, 15.97, 46.56], [0.08, 13.86, 43.55], [-1.76, 14.91, 42.13], [0.08, 15.96, 40.71], [0.08, 13.86, 37.69], [-1.76, 14.91, 36.27], [0.08, 15.96, 34.86], [0.08, 13.84, 31.84], [-1.76, 14.89, 30.41], [0.08, 15.95, 29.0], [-3.6, 7.54, 49.39], [0.08, 18.08, 47.97], [-3.61, 9.64, 46.56], [-3.6, 7.53, 43.55], [0.08, 18.07, 42.13], [-3.6, 9.63, 40.71], [-3.6, 7.53, 37.69], [0.08, 18.07, 36.27], [-3.6, 9.63, 34.86], [-3.59, 7.5, 31.85], [0.08, 18.05, 30.45], [-3.61, 9.6, 29.02], [-1.76, 10.71, 49.39], [-3.61, 11.75, 47.97], [-1.76, 12.8, 46.56], [-1.76, 10.69, 43.55], [-3.6, 11.74, 42.13], [-1.76, 12.79, 40.71], [-1.76, 10.69, 37.69], [-3.6, 11.74, 36.27], [-1.76, 12.79, 34.86], [-1.76, 10.68, 31.84], [-3.6, 11.72, 30.42], [-1.76, 12.77, 28.99], [1.92, 10.71, 49.39], [0.08, 11.75, 47.97], [1.92, 12.8, 46.56], [1.92, 10.69, 43.55], [0.08, 11.74, 42.13], [1.92, 12.79, 40.71], [1.92, 10.69, 37.69], [0.08, 11.74, 36.27], [1.92, 12.79, 34.86], [1.92, 10.68, 31.84], [0.08, 11.73, 30.42], [1.92, 12.77, 28.99], [-1.76, 4.38, 49.39], [1.92, 14.92, 47.97], [-1.76, 6.48, 46.56], [-1.76, 4.36, 43.55], [1.92, 14.91, 42.13], [-1.76, 6.46, 40.71], [-1.76, 4.36, 37.69], [1.92, 14.91, 36.27], [-1.76, 6.46, 34.86], [-1.75, 4.35, 31.83], [1.92, 14.89, 30.41], [-1.77, 6.46, 28.98], [0.08, 7.54, 49.39], [-1.76, 8.59, 47.97], [0.08, 9.64, 46.56], [0.08, 7.53, 43.55], [-1.76, 8.58, 42.13], [0.08, 9.63, 40.71], [0.08, 7.53, 37.69], [-1.76, 8.58, 36.27], [0.08, 9.63, 34.86], [0.08, 7.5, 31.83], [-1.76, 8.56, 30.43], [0.08, 9.62, 29.01], [3.76, 7.54, 49.39], [1.92, 8.59, 47.97], [3.76, 9.64, 46.56], [3.76, 7.53, 43.55], [1.92, 8.58, 42.13], [3.76, 9.63, 40.71], [3.76, 7.53, 37.69], [1.92, 8.58, 36.27], [3.76, 9.63, 34.86], [3.76, 7.5, 31.85], [1.92, 8.56, 30.43], [3.77, 9.6, 29.02], [0.08, 1.21, 49.39], [3.76, 11.75, 47.97], [0.08, 3.31, 46.56], [0.08, 1.2, 43.55], [3.77, 11.74, 42.13], [0.08, 3.3, 40.71], [0.08, 1.2, 37.69], [3.77, 11.74, 36.27], [0.08, 3.3, 34.86], [0.08, 1.19, 31.85], [3.76, 11.72, 30.42], [0.08, 3.27, 28.98], [1.92, 4.38, 49.39], [0.08, 5.42, 47.97], [1.92, 6.48, 46.56], [1.92, 4.36, 43.55], [0.08, 5.41, 42.13], [1.92, 6.46, 40.71], [1.92, 4.36, 37.69], [0.08, 5.41, 36.27], [1.92, 6.46, 34.86], [1.92, 4.35, 31.82], [0.08, 5.4, 30.39], [1.93, 6.46, 28.98]], "largest_force_eV_per_A": 0.011}, "run_times": ["structure search with the learned potential PET-MAD and D3 (192 atoms): 498 s on 16 vCPUs (AMD EPYC).", "r²SCAN+rVV10 potentials and edges of a bulk crystal in our DFT code, 2 runs (3 to 6 atoms): 4 to 5 s each on 16 vCPUs (AMD EPYC).", "HSE06 band edges of a bulk crystal in our DFT code, 2 runs (3 to 6 atoms): 7 to 8 s each on 16 vCPUs (AMD EPYC).", "r²SCAN+rVV10 relaxation of a slab in our DFT code, 3 runs (84 to 192 atoms): 69 to 311 s each on 16 vCPUs (AMD EPYC).", "r²SCAN+rVV10 single point of a slab in our DFT code, 3 runs (84 to 192 atoms): 26 to 171 s each on 16 vCPUs (AMD EPYC, Intel Xeon)."]}